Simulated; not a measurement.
{"film": "amorphous In–Ga–Zn oxide (In:Ga:Zn = 3:1:2)", "defect": "one H in an oxygen vacancy", "series": "Single H atoms in oxygen vacancies in amorphous In–Ga–Zn oxide (In:Ga:Zn = 3:1:2), from site to site", "method": "Plane-wave PAW DFT in our DFT code, at the one k-point (¼, ¼, ¼) and at the film's own fixed lattice. r²SCAN found the structures, with the middle of a smooth cutoff at 330 eV in the searches and then at 540 eV. HSE06, DD-PBE0 and HISS are single points at those structures, at 510 eV. DD-PBE0 has 1/ε∞ = 0.26 of exact exchange, by the film's calculated ε∞, and HISS is a double range-separated hybrid. An even number of electrons was relaxed without spin, and then tested for a lower magnetic state in r²SCAN, but in the hybrids only at saddles with a narrow gap. \"HSE06, relaxed\" is no single point, but has each structure converged again in HSE06. At each charge DFT relaxed starting structures about the site, and for a full shell that stayed there a learned potential proposed more. The lowest form at the site was taken, which needn't be the lowest in the cell. Where hops were searched, it then settled, step by step, into any lower minimum that it reaches with its electrons kept, either over less than 0.2 eV or, if that minimum is no hop away, by a way no higher than its lowest hop. Values are for the settled form unless they say otherwise. Only forms with the H on metal were searched, and a hydroxyl beside trapped electrons may lie lower. Further electrons count as the defect's if a metal within 4.2 Å of the H has a good share of them, so their trap may be a new bond beside it. Some starts at −1 moved metals or an O by 1 to 3 Å to make room for one, and how fast such a form arises is unknown. The learned potential followed up only the first round of those starts, and only where that gave a new or lower form. A hop moves an O or H by over 1.5 Å to another site, or changes what an H is bonded to. It keeps any trapped electrons at every minimum and saddle on its way, and in r²SCAN has a barrier back of at least 0.15 eV. Its barrier is r²SCAN's highest saddle over the start, with no zero-point energy or correction for images. Where it has several, those within 0.1 eV of that one were tested too, and some lower ones, as where its prefactor is large. Its rate adds the waiting time over any of them that lengthens the wait by a quarter or more in some method. An untested one may still be the slowest. A rate is along that one way, and counts no time in any minimum but the start. A hop's end may fall further. A single hop may be undone, so these aren't the activation energies of diffusion. Climbing-image nudged elastic bands (NEBs) ran towards the likeliest neighbouring minima. A saddle was sought at each hump, and any that converged was relaxed down both sides, until saddles, or NEBs with no hump, joined the two ends, or a few rounds had run. The lowest hops found are given, with each sort of end in turn. Rates are from harmonic transition-state theory with quantum modes and no thermal expansion, times Skodje and Truhlar's tunnelling factor for a parabolic barrier. A prefactor is one saddle's rate divided by exp(−barrier/kT), so it includes the zero-point energy, which the barrier leaves out. Every method's rate has r²SCAN's prefactor, in which any other mode within 15 cm⁻¹ of zero counts as 15. The modes are the whole cell's, at the lower cutoff. Structures and charges are r²SCAN's. In, Ga and Zn count as bonded to O within 2.65, 2.35 and 2.5 Å, and to H within 2.45, 2.2 and 2.25. A bond to O is broken or made if it passes that by 0.15 Å on both sides. Coordinates are in Å from the O, the vacant site, the H or the middle of two H.", "film's_making": "The film is modelled by 7 cubic, periodic and stoichiometric cells of 168 atoms, with no surface and no hydrogen of their own. A learned potential cooled each from a melt, at 10 K/ps from 1,900 to 700 K, at no pressure. 1 more of this film's cells was dropped for beginning to crystallise. r²SCAN relaxed the cells to zero pressure, though a cube keeps a shear stress of about 1 GPa, and aged them: it put a vacancy (neutral, and +2) or a proton at each O, or a hydride beside each metal atom, relaxed, undid that and relaxed again, and kept any form that was over 0.04 eV lower with no O–O or metal–metal bond. A wider search can still find lower ones. A sputtered or ALD film isn't made so, and its structure may differ.", "known_errors": "At 34 sites r²SCAN's search was repeated with twice the effort and another seed. Of their 50 lowest barriers, 37 stayed within 0.05 eV. The rest moved by a median of 24%, and three several-fold, mostly as the defect began in another form. At the full cutoff and with opposite finite differences, 12 hops' r²SCAN prefactors moved by 0.08 of a decade (root mean square; 20%), but the harmonic approximation itself wasn't tested. Converged again in cells eight times as large, in r²SCAN at the lower cutoff, 61 barriers moved by 0.10 eV (root mean square; 12% of their mean), and most where the defect rearranges the film widely. Nine more had saddles whose filled level lay over r²SCAN's conduction edge or within 0.3 eV of it, and at least four of those ionised. Even with their electrons kept at the defect, the nine fell by 25% on average (17% in HSE06 at those structures), and two by over 75%. At the same structures, 31 r²SCAN barriers differed in VASP by 0.05 eV (root mean square; 6%). Against the RPA at the same structures, 36 barriers of defects with H were on average 12% lower in r²SCAN, and 7 to 8% in HSE06 and DD-PBE0, while HISS's scattered by 12%. For 24 of bare vacancies, the root mean square difference was 5% in HSE06 and DD-PBE0, 10% in r²SCAN and 14% in HISS.", "lab_check": "We found no measured barrier or rate that is known to be this defect's, so these values are unchecked. Models of films' anneals and transistors' drift that were built on like calculations have missed their tests against measurements.", "cell": {"atoms": "In36 Ga12 Zn24 O96", "side_Å": 12.87, "film's_density_g/cm³": 6.19}, "site": "cell 2, site 148 (In2GaZn), an O that was chosen at random, apart from its cell's others", "charges": [{"charge": "+1", "start": {"vacant_O_site_in_the_perfect_film": {"its_metals_(and_how_many_O_each_has)": "Ga at 1.88 Å (4 O), Zn at 2.01 Å (4 O), In at 2.10 Å (6 O), In at 2.16 Å (6 O)", "Bader_charge_e": -1.29, "electron's_potential_energy_over_the_mean_at_O_eV": -0.68}, "hydrogen_is": "H on metal", "hydrogen": [{"nearest_O_Å": 2.614, "its_metals": "Zn at 1.78 Å (4 O), In at 1.96 Å (5 O), In at 2.10 Å (5 O)", "Bader_charge_e": -0.47}]}, "search": "36 relaxations at neighbouring places, 32 NEBs and 38 saddles", "ionising": "It can give electrons to the conduction band, as it becomes a hydroxyl. In r²SCAN the lowest such way found has its top 1.02 eV over the start. That is only an upper bound, and has no rate, since the band lies well over its true edge at this k-point.", "hops": [{"hop": "H moves among the metals", "saddles_on_the_way": 3, "H_moves_Å": [2.25], "film's_change": {"furthest_move": "O by 1.91 Å", "move_over_0.5_Å": "12 O, 3 Ga, 2 In and 2 Zn", "bonds_broken": "6 In–O, 2 Ga–O and 2 Zn–O", "bonds_made": "3 In–O and 2 Ga–O"}, "saddle": {"its_unstable_mode_moves_most": "O", "hydrogen": [{"nearest_O_Å": 2.378, "its_metals": "In at 1.76 Å (5 O), Zn at 1.81 Å (4 O)", "Bader_charge_e": -0.41}], "moving_O's_metals": "Zn at 1.89 Å (4 O), Zn at 1.94 Å (4 O), In at 2.05 Å (5 O)", "atoms_within_3.5_Å_of_the_moving_O_xyz": "O 0.00 0.00 0.00; Zn -0.66 1.74 -0.34; Zn -0.95 -0.62 1.57; In 1.24 -0.66 -1.50; O -2.51 1.23 -0.58; O 0.32 -1.94 2.21; O -0.58 0.80 2.86; O 2.49 1.06 -1.36; Ga -3.06 -0.52 -0.33; In 1.40 0.98 2.66; O 2.67 -1.70 -0.16; O -2.85 -1.19 1.40; O 0.34 3.26 -0.97; O -2.54 -1.76 -1.57; O -1.28 2.98 1.21; O 0.12 -0.39 -3.45", "imaginary_wavenumber_cm⁻¹": 38}, "end": {"hydrogen_is": "H on metal", "hydrogen": [{"nearest_O_Å": 2.508, "its_metals": "In at 1.86 Å (5 O), In at 2.11 Å (5 O)", "Bader_charge_e": -0.42}]}, "end_over_the_start_eV": {"r²SCAN": -0.29, "HSE06": -0.55, "DD-PBE0": -0.57, "HISS": -0.78, "HSE06, relaxed": -0.57}, "barrier_eV": {"r²SCAN": 0.21, "HSE06": 0.04, "DD-PBE0": 0.03, "HISS": -0.13}, "barrier's_range_across_methods": {"eV": 0.34}, "zero-point_change_eV": 0.06, "other_saddles_that_slow_it": [{"over_r²SCAN's_highest_eV": {"r²SCAN": -0.06, "HSE06": 0.07, "DD-PBE0": 0.07, "HISS": 0.2}, "imaginary_wavenumber_cm⁻¹": 56, "zero-point_change_eV": 0.01, "prefactor_THz": {"100 °C": 1.5, "250 °C": 1.8, "400 °C": 1.9}}], "rates": {"100 °C": {"prefactor_THz": 0.98, "log10_of_the_rate_per_second": {"r²SCAN": 9.1, "HSE06": 10.6, "DD-PBE0": 10.7, "HISS": 11.2}, "range_in_decades": 2.1, "H's_rate_over_D's": 0.9}, "250 °C": {"prefactor_THz": 1.5, "log10_of_the_rate_per_second": {"r²SCAN": 10.1, "HSE06": 11.1, "DD-PBE0": 11.1}, "range_in_decades": 1.1, "H's_rate_over_D's": 0.9}, "400 °C": {"prefactor_THz": 1.8, "log10_of_the_rate_per_second": {"r²SCAN": 10.6}, "H's_rate_over_D's": 0.9}}, "notes": ["At the saddle, a run in relaxed HSE06 failed.", "No rate is given where the highest saddle counted, with its zero-point energy, is under 2kT, or where it would pass kT/h, as the theory then fails.", "Its rates, and H's over D's (in r²SCAN), count the other saddle given too, while the barrier and the prefactor beside them are those of r²SCAN's highest alone. A height over it is from single points at both saddles, as the search left them, with spin tested only at a narrow gap."]}, {"hop": "from H on metal to a hydroxyl", "saddles_on_the_way": 2, "H_moves_Å": [2.12], "film's_change": {"furthest_move": "O by 0.58 Å", "move_over_0.5_Å": "1 O", "bonds_broken": "1 In–O"}, "saddle": {"its_unstable_mode_moves_most": "H", "hydrogen": [{"nearest_O_Å": 1.529, "its_metals": "In at 1.81 Å (4 O)", "Bader_charge_e": -0.03}], "atoms_within_3.5_Å_of_the_moving_H_xyz": "H 0.00 0.00 0.00; O -0.42 0.68 -1.30; In -0.04 -1.64 0.77; Ga -0.73 -0.90 -2.35; O -2.39 0.39 1.22; In 1.09 2.22 -1.27; Zn 2.17 1.12 1.50; O -0.08 -2.47 -1.51; O 0.91 2.65 0.84; In -2.64 1.01 -0.78; In -0.99 0.74 2.80; O -2.62 -1.05 -1.47; O 2.88 1.37 -0.29; O 2.78 -0.84 1.60; O -1.82 -2.87 0.60; O -0.91 -1.52 2.97", "imaginary_wavenumber_cm⁻¹": 854}, "end": {"hydrogen_is": "a hydroxyl", "hydrogen": [{"nearest_O_Å": 0.987, "next_O_Å": 2.82, "between_those_O_Å": 3.14, "nearest_O's_metals": "Ga at 2.02 Å (5 O), In at 2.28 Å (5 O), In at 2.46 Å (6 O)", "Bader_charge_e": 0.5}], "trapped_electrons": {"of_the_highest_filled_level": "In with 4 O has 22% (and gains 0.83 e), In with 5 O has 5% (and gains 0.21 e)", "closest_of_those_metals": "In–In at 3.04 Å, against 3.21 in the perfect film"}}, "end_over_the_start_eV": {"r²SCAN": 0.09, "HSE06": -0.08, "DD-PBE0": -0.07, "HISS": 0.03, "HSE06, relaxed": -0.08}, "barrier's_range_across_methods": {"eV": 0.1, "percent_of_their_mean": 11}, "zero-point_change_eV": -0.03, "rates": {"100 °C": {"prefactor_THz": 3.9, "log10_of_the_rate_per_second": {"r²SCAN": 0.5, "HSE06": 1.4, "DD-PBE0": 1.2, "HISS": 0.1, "HSE06, relaxed": 1.3}, "range_in_decades": 1.3, "H's_rate_over_D's": 2.1}, "250 °C": {"prefactor_THz": 2.5, "log10_of_the_rate_per_second": {"r²SCAN": 3.8, "HSE06": 4.4, "DD-PBE0": 4.3, "HISS": 3.5, "HSE06, relaxed": 4.4}, "range_in_decades": 0.9, "H's_rate_over_D's": 1.7}, "400 °C": {"prefactor_THz": 2.1, "log10_of_the_rate_per_second": {"r²SCAN": 5.6, "HSE06": 6.1, "DD-PBE0": 6.0, "HISS": 5.4, "HSE06, relaxed": 6.1}, "range_in_decades": 0.7, "H's_rate_over_D's": 1.5}}}, {"hop": "from H on metal to a hydroxyl", "saddles_on_the_way": 2, "H_moves_Å": [2.89], "film's_change": {"furthest_move": "O by 0.86 Å", "move_over_0.5_Å": "2 O and 1 Ga", "bonds_broken": "1 In–O and 1 Ga–O", "bonds_made": "1 Ga–O"}, "saddle": {"its_unstable_mode_moves_most": "H", "hydrogen": [{"nearest_O_Å": 1.472, "its_metals": "In at 1.83 Å (5 O), In at 2.27 Å (5 O)", "Bader_charge_e": -0.02}], "atoms_within_3.5_Å_of_the_moving_H_xyz": "H 0.00 0.00 0.00; O -1.29 0.59 0.39; In 1.07 -1.47 -0.18; In 0.02 0.84 2.11; In -1.69 1.15 -1.65; O 0.04 -1.37 2.25; O 0.41 0.98 -2.43; O -0.83 -2.75 -0.22; O -1.64 -0.91 -2.30; Ga -2.33 -1.93 -0.84; Ga 0.26 -0.74 -3.18; O 1.89 2.74 0.01; O 0.94 -2.29 -2.30; Ga -2.97 0.42 1.61; Zn 3.15 1.23 0.68; O -3.10 -1.30 0.77", "imaginary_wavenumber_cm⁻¹": 1029}, "end": {"hydrogen_is": "a hydroxyl", "hydrogen": [{"nearest_O_Å": 0.968, "next_O_Å": 2.11, "between_those_O_Å": 2.58, "nearest_O's_metals": "Ga at 2.17 Å (5 O), In at 2.22 Å (6 O), In at 2.26 Å (5 O)", "Bader_charge_e": 0.56}], "trapped_electrons": {"of_the_highest_filled_level": "In with 4 O has 28% (and gains 0.88 e), Zn with 4 O has 8% (and gains 0.16 e)", "closest_of_those_metals": "In–Zn at 3.08 Å, against 3.84 in the perfect film"}}, "end_over_the_start_eV": {"r²SCAN": -0.23, "HSE06": -0.34, "DD-PBE0": -0.32, "HISS": -0.18, "HSE06, relaxed": -0.35}, "barrier_eV": {"r²SCAN": 0.94, "HSE06": 0.91, "HISS": 1.06, "HSE06, relaxed": 0.92}, "barrier's_range_across_methods": {"eV": 0.15, "percent_of_their_mean": 16}, "zero-point_change_eV": -0.04, "rates": {"100 °C": {"prefactor_THz": 4.7, "log10_of_the_rate_per_second": {"r²SCAN": 0.0, "HSE06": 0.4, "DD-PBE0": 0.2, "HISS": -1.6, "HSE06, relaxed": 0.2}, "range_in_decades": 2.0, "H's_rate_over_D's": 2.5}, "250 °C": {"prefactor_THz": 2.4, "log10_of_the_rate_per_second": {"r²SCAN": 3.3, "HSE06": 3.7, "DD-PBE0": 3.5, "HISS": 2.2, "HSE06, relaxed": 3.5}, "range_in_decades": 1.4, "H's_rate_over_D's": 1.8}, "400 °C": {"prefactor_THz": 1.9, "log10_of_the_rate_per_second": {"r²SCAN": 5.2, "HSE06": 5.5, "DD-PBE0": 5.3, "HISS": 4.4, "HSE06, relaxed": 5.4}, "range_in_decades": 1.1, "H's_rate_over_D's": 1.6}}}]}], "note_on_the_runs": "A run of rough relaxations has up to four, with the time of all and the steps of the longest.", "run_times": ["rough r²SCAN relaxations of a search, in our DFT code, 9 runs (168 atoms): 383 to 550 s each on 8 vCPUs (AMD EPYC).", "rough r²SCAN bands, with their saddles and descents, in our DFT code, 32 runs (168 atoms): 142 to 3,024 s each on 8 vCPUs (AMD EPYC).", "r²SCAN saddle search and single point, in our DFT code, 4 runs (168 atoms): 249 to 324 s each on 8 vCPUs (AMD EPYC).", "single points in HSE06, DD-PBE0, HISS, with the search for lower states, in our DFT code, 6 runs (168 atoms): 39 to 53 s each on one H200.", "r²SCAN relaxation and single point, in our DFT code, 3 runs (168 atoms): 218 to 331 s each on 8 vCPUs (AMD EPYC).", "HSE06 relaxation and single point, in our DFT code, 3 runs (168 atoms): 23 to 38 s each on one H200.", "the whole cell's rough r²SCAN force constants, by finite differences, in our DFT code, 4 runs (168 atoms): 183 to 217 s each on one H200.", "HSE06 saddle search and single point, in our DFT code, 2 runs (168 atoms): 28 to 43 s each on one H200.", "the whole cell's rough r²SCAN force constants, by finite differences, in our DFT code, 2 runs (168 atoms): 218 to 223 s each on one H100.", "single points in r²SCAN, HSE06, DD-PBE0, HISS, with the search for lower states, in our DFT code, 3 runs (168 atoms): 44 to 59 s each on one H100."]}